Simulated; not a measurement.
{"formula": "Ba3Pd6Al2", "space_group": "Im-3m", "property": "Bader charges", "method": {"name": "r²SCAN, with Bader's analysis of the density", "program": "our DFT code", "known_error": "In our tests on over 100 crystals, our DFT code's and VASP's mean charges of an element differed by 0.01 e in the median, and by about 0.3 e at most, in perchlorates, where our DFT code's match a calculation with all the electrons."}, "notes": ["A Bader charge is not an oxidation state: in a salt it's usually smaller, and in an alloy it also counts how the atoms share the space.", "Our own script averages the atoms' charges, and gives any maximum of the density on a bond between two like atoms of a non-metal or metalloid to those atoms.", "Electrons between the atoms, as in an electride, count as an atom's unless the density has a maximum there."], "structure": {"cell": {"a": 9.972}, "sites": [["Ba", "12e", 0.3015, 0, 0], ["Pd", "24h", 0, 0.3183, 0.3183], ["Al", "8c", 0.25, 0.25, 0.25]], "relaxed_in": "r²SCAN", "starting_structure": "a guess, made by putting other elements into a known structure and scaling its cell"}, "values": {"mean_charges_e": {"Ba": 1.11, "Pd": -0.92, "Al": 1.14}, "mean_basin_volumes_Å3": {"Ba": 26.9, "Pd": 23.0, "Al": 13.3}, "electrons_outside_the_atoms_per_formula_unit": 0.1}, "ground_state": {"method": "r²SCAN", "program": "our DFT code", "energy_above_hull_meV_per_atom": 123, "magnetic_order": "none"}, "notes_on_the_results": {"notes": ["The density has maxima away from the nuclei, whose 0.10 electrons per formula unit belong to no atom."]}, "run_times": {"this_property": ["Our DFT code, r²SCAN single point with Bader charges (22 atoms, 6×6×6 k-mesh): 65 s on 4 vCPUs (Intel Xeon)."]}}